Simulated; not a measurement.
{"reaction": "Sc(N(CH3)2)3 + Si2H6 → Sc(N(CH3)2)2(SiH3) + SiH3N(CH3)2", "what": "Silylation in the gas: N(CH3)2 on Sc changes places with SiH3 on the Si of Si2H6.", "about": "One reaction of two uncharged molecules in the gas. The first is a precursor for atomic layer or chemical vapour deposition, a fragment of one or the product of its earlier exchanges, and the other a co-reactant, etchant, by-product or radical that it may meet. Such reactions run where doses overlap, and are only analogues of those on a surface. The reaction was listed by rule, so the same pair may react faster in another way, and its molecules may never have been made. Each is taken as a monomer, though some, such as BH3 and many of Al's, dimerise. Formulas show which atoms are joined, and no multiple bonds.", "method": {"program": "PySCF 2.15.1, in Gaussian basis sets with density fitting. Elements beyond Kr have scalar-relativistic core potentials, and lighter ones no relativity.", "search": "The learned potential OrbMol-v2 searched each molecule's shapes, conformers and spins. It sought the path from random guesses with the bonds half made, and by drawing the free molecules together, and followed each saddle down on both sides. Isomers of one complex are taken to interconvert freely.", "structures": "The lowest few forms of each molecule and the lowest path's saddles were relaxed in ωB97X-D3(BJ), in def2-TZVP with def2-SVP on C and H. So were that path's intermediates, and the reactants' complex and the deepest one where the potential binds them by over 34 kJ/mol, in one whole spin. That functional also gave the harmonic vibrations (by finite differences), the dipoles, the Mayer bond orders and the Hirshfeld charges, whose free atoms are spherical, spin-restricted Hartree–Fock ones.", "energies": "Single points on those structures in def2-TZVPD, with no counterpoise correction. ωB97M-V is the main method, and each molecule has the spin that is lowest in it. Open shells are unrestricted, and so is a singlet saddle, pair's complex or molecule with a partly filled d shell, where ωB97X-D3(BJ) finds that lower. Those states were tested for stability only in that functional, from which the others start. The d⁰ molecules of Cr, Ru and Os were tested too, unless a doubt says otherwise, but are taken as open shells only where all four functionals prefer that by 8 kJ/mol or more, since exact exchange favours it. Other singlet molecules are restricted and untested. r²SCAN has no exact exchange, and usually puts barriers too low. Spin–orbit coupling is left out, but for the levels of free O, OH and halogen atoms, which are from separate first-order PBE0 runs in our DFT code.", "thermal_terms": "Ideal gases at 1 bar, of rigid rotors with unscaled harmonic vibrations, each in one conformer. The entropy of modes under about 100 cm⁻¹ is damped by Grimme's formula. All the methods share these terms.", "rates": "Transition-state theory from the free reactants over each saddle, with Eckart's tunnelling. That is in series with their meeting, as hard spheres 5 Å across, and with the products' parting, by detailed balance with such a meeting (or for a single product, with its falling apart at kT/h). They're forward rates, in the limit of high pressure, with any complex in a steady state. An error of 10 kJ/mol changes one eightfold at 300 °C. The shared entropies' error can be tenfold too, and isn't in the spread."}, "known_errors": ["Against measurements on small molecules, ωB97M-V missed three of our five marks. Its reaction enthalpies are off by 7 kJ/mol on average (8%) in 27 cases with no transition metal, which passed, and by 20 (24%) in 14 with one, which missed. Its 16 rates of abstraction are off threefold on average, which passed. Its 12 other rates are off twentyfold, and their changes between like cases by 106%, which missed. The worst are its only two of transition metals: Ti(NMe2)4 with NH3 is ten million times too slow, for no known reason, and Fe(CO)4 with H2, which changes spin, 20,000 times too fast. Its 20 activation energies are off by 7 kJ/mol (42%), which missed. In that order CCSD(T), which lacks that Ti case, is off by 6%, 16%, elevenfold, eightfold and 21%. Four more cases have no calculated rate. Nearly all the rates are of silanes and germanes, and none is of Mo, W, Ru, Rh or Ir, nor of an exchange between centres, a silylation, an addition to an oxo or a transfer of O.", "In 47 random cases with a rate, most of them small, a separate search from other random starts gave one over ten times higher in 1 (2%), by 300,000 times, and over ten times lower in 2.", "DFT refines only the potential's lowest saddle for a stage, unless that fails. "], "molecules": {"Sc(N(CH3)2)3": {"spin": "singlet", "reacting_bonds": ["Sc–N 2.00 Å, order 0.88"], "charges_e": ["Sc +0.68"], "dipole_D": 0.02, "symmetry_number": 6}, "Si2H6": {"spin": "singlet", "reacting_bonds": ["Si–Si 2.33 Å, order 0.95"], "charges_e": ["Si +0.20"], "dipole_D": 0.0, "symmetry_number": 6}, "Sc(N(CH3)2)2(SiH3)": {"spin": "singlet", "reacting_bonds": ["Sc–Si 2.76 Å, order 0.84"], "charges_e": ["Sc +0.63"], "dipole_D": 3.83, "symmetry_number": 2}, "SiH3N(CH3)2": {"spin": "singlet", "reacting_bonds": ["Si–N 1.72 Å, order 1.11"], "charges_e": ["Si +0.34"], "dipole_D": 1.06, "symmetry_number": 1}}, "of_which_zero_point_kJ_mol": 2.0, "reaction_entropy_at_298_K_J_mol_K": 30.8, "paths": [{"whole_spin": "singlet", "tries": 264, "path": "The lowest found. A lower one may exist.", "stages": [{"imaginary_mode_cm-1": "80i", "enthalpy_over_the_free_reactants_at_298_K_kJ_mol": {"ωB97M-V": -23.5, "PW6B95-D3(BJ)": -31.0, "PBE0-D3(BJ)": -30.0, "r²SCAN-D4": -27.8, "range": "7.5 kJ/mol, 27% of their mean size", "signs": "agree"}, "of_which_zero_point_kJ_mol": 10.0, "entropy_at_298_K_J_mol_K": -184.2, "parting": ["Sc–N 2.10 Å, order 0.57", "Si–Si 2.34 Å, order 0.89"], "forming": ["Sc–Si 2.90 Å, order 0.23", "Si–N 2.28 Å, order 0.33"], "other_bonds_between_the_two": ["Sc–H 2.14 Å, order 0.22"], "charge_on_the_first_reactants_atoms_e": 0.03, "structure_Å": "Sc 0.00 0.00 0.00; C 2.63 -1.47 0.04; H 3.56 -1.12 0.53; H 2.73 -2.57 -0.10; H 2.61 -1.02 -0.97; N 1.45 -1.12 0.79; C 1.47 -1.70 2.12; H 1.55 -2.81 2.08; H 2.33 -1.34 2.72; H 0.55 -1.46 2.67; C -1.17 -1.04 -2.68; H -1.55 -0.69 -3.66; H -2.04 -1.21 -2.03; H -0.68 -2.02 -2.85; N -0.27 -0.08 -2.08; C 0.94 0.09 -2.88; H 0.71 0.50 -3.88; H 1.62 0.82 -2.40; H 1.49 -0.85 -3.01; C -1.08 0.85 2.48; H -1.37 0.19 3.33; H -1.46 1.87 2.70; H 0.03 0.92 2.51; N -1.53 0.36 1.20; C -2.97 0.29 1.12; H -3.45 1.28 1.22; H -3.29 -0.12 0.14; H -3.40 -0.36 1.91; Si -1.39 1.91 -2.12; H -0.92 1.86 -3.53; H -2.12 3.26 -2.17; H -2.51 1.07 -1.65; Si 0.05 2.85 -0.53; H -0.67 3.56 0.56; H 1.02 3.78 -1.17; H 0.99 1.89 0.19"}, {"saddle_between": "an intermediate with both the old and the new bonds and the products' complex, by descents on the potential, whose saddle is like this one", "imaginary_mode_cm-1": "198i", "enthalpy_over_the_free_reactants_at_298_K_kJ_mol": {"ωB97M-V": -13.1, "PW6B95-D3(BJ)": -21.0, "PBE0-D3(BJ)": -21.8, "r²SCAN-D4": -18.4, "range": "8.7 kJ/mol, 47% of their mean size", "signs": "agree"}, "of_which_zero_point_kJ_mol": 8.6, "entropy_at_298_K_J_mol_K": -189.8, "parting": ["Sc–N 2.19 Å, order 0.41", "Si–Si 2.49 Å, order 0.70"], "forming": ["Sc–Si 2.71 Å, order 0.43", "Si–N 1.88 Å, order 0.69"], "other_bonds_between_the_two": ["Sc–Si 3.04 Å, order 0.16", "Sc–H 2.26 Å, order 0.19"], "charge_on_the_first_reactants_atoms_e": 0.11, "structure_Å": "Sc 0.00 0.00 0.00; C 2.82 -1.16 -0.17; H 3.80 -1.42 0.28; H 2.48 -2.00 -0.81; H 2.98 -0.29 -0.82; N 1.82 -0.86 0.86; C 1.64 -2.01 1.75; H 1.33 -2.90 1.17; H 2.58 -2.26 2.28; H 0.86 -1.78 2.49; C -1.16 -1.79 -2.27; H -1.78 -1.40 -3.09; H -1.83 -2.09 -1.45; H -0.66 -2.71 -2.65; N -0.21 -0.81 -1.80; C 0.70 -0.36 -2.83; H 0.16 0.08 -3.70; H 1.38 0.42 -2.45; H 1.33 -1.18 -3.23; C -1.74 0.80 2.10; H -1.53 0.63 3.17; H -2.79 1.14 2.00; H -1.10 1.66 1.79; N -1.45 -0.36 1.28; C -2.24 -1.52 1.63; H -3.33 -1.34 1.50; H -1.97 -2.37 0.99; H -2.09 -1.83 2.68; Si 2.34 0.68 1.81; H 2.95 2.09 1.95; H 3.61 -0.02 2.27; H 1.31 0.68 2.89; Si 1.37 2.33 0.21; H 0.15 2.13 -0.74; H 2.43 2.83 -0.70; H 0.92 3.42 1.11"}], "lowest_complexes_found": [{"what": "the products' complex", "enthalpy_over_the_free_reactants_at_298_K_kJ_mol": {"ωB97M-V": -84.6, "PW6B95-D3(BJ)": -79.7, "PBE0-D3(BJ)": -76.0, "r²SCAN-D4": -70.7, "range": "13.9 kJ/mol, 18% of their mean size", "signs": "agree"}, "entropy_at_298_K_J_mol_K": -169.9, "parting": ["Sc–N 2.28 Å, order 0.33", "Si–Si 5.29 Å, order 0.00"], "forming": ["Sc–Si 2.76 Å, order 0.82", "Si–N 1.78 Å, order 0.87"], "charge_on_the_first_reactants_atoms_e": 0.17}, {"what": "the reactants' complex", "enthalpy_over_the_free_reactants_at_298_K_kJ_mol": {"ωB97M-V": -37.1, "PW6B95-D3(BJ)": -44.6, "PBE0-D3(BJ)": -39.5, "r²SCAN-D4": -39.9, "range": "7.5 kJ/mol, 19% of their mean size", "signs": "agree"}, "entropy_at_298_K_J_mol_K": -160.7, "parting": ["Sc–N 2.03 Å, order 0.80", "Si–Si 2.32 Å, order 0.93"], "forming": ["Sc–Si 3.05 Å, order 0.20", "Si–N 3.23 Å, order 0.04"], "other_bonds_between_the_two": ["Sc–H 2.15 Å, order 0.18"], "charge_on_the_first_reactants_atoms_e": -0.12}]}], "rates": {"°C": [100, 200, 300, 400], "log10_rate_constant_cm3_per_molecule_and_s": {"ωB97M-V": [-14.6, -14.7, -14.8, -14.9], "PW6B95-D3(BJ)": [-14.0, -13.9, -14.1, -14.3], "PBE0-D3(BJ)": [-14.1, -13.8, -14.1, -14.2], "r²SCAN-D4": [-14.8, -14.2, -14.4, -14.5], "range": [0.8, 0.9, 0.7, 0.7]}, "ωB97M-V_log10_chance_per_collision": [-5.1, -5.3, -5.5, -5.5], "ωB97M-V_limited_at_300_°C_by": "a saddle", "ωB97M-V_tunnelling_factor_at_the_highest_saddle": [1.0, 1.0, 1.0, 1.0]}, "doubts": ["Some of these results are doubtful; see the notes after them."], "notes_on_the_results": {"doubts": ["Its highest saddle lies below the free reactants in electronic energy, where transition-state theory overstates the rate. No barrier was sought on the way into the complex before it."]}, "run_times": ["search over shapes, conformers and spins, with the learned potential OrbMol-v2 (28 atoms): 89 s on 16 vCPUs (AMD EPYC).", "ωB97X-D3(BJ) relaxations and vibrations, and single points in four functionals, in PySCF (28 atoms): 1,574 s on 16 vCPUs (AMD EPYC).", "search over shapes, conformers and spins, with the learned potential OrbMol-v2, 3 runs (8 to 23 atoms): 16 to 71 s each on 4 vCPUs (AMD EPYC, Intel Xeon).", "ωB97X-D3(BJ) relaxations and vibrations, and single points in four functionals, in PySCF, 2 runs (8 to 13 atoms): 60 to 245 s each on 4 vCPUs (AMD EPYC).", "ωB97X-D3(BJ) relaxations and vibrations, and single points in four functionals, in PySCF, 2 runs (23 atoms): 1,708 to 1,771 s each on 8 vCPUs (AMD EPYC, Intel Xeon).", "search for a reaction's path, with the learned potential OrbMol-v2, 2 runs (36 atoms): 1,562 to 2,716 s each on 16 vCPUs (AMD EPYC, Intel Xeon).", "ωB97X-D3(BJ) saddle search and vibrations, and single points in four functionals, in PySCF, 2 runs (36 atoms): 7,671 to 17,789 s each on 16 vCPUs (AMD EPYC, Intel Xeon).", "ωB97X-D3(BJ) relaxation of a complex, its vibrations, and single points in four functionals, in PySCF, 2 runs (36 atoms): 5,868 to 6,149 s each on 16 vCPUs (AMD EPYC).", "ωB97X-D3(BJ) relaxation of a complex, in PySCF (36 atoms): 5,450 s on 16 vCPUs (Intel Xeon)."]}